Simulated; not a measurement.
{"series": "Paramagnetic pairs with a vacancy of Al in θ-Al₂O₃, at the charge -1", "what_changes": "its partner (a small v is a vacancy)", "about": "These values are gathered from the members' own records, and the series may have further members that aren't given here. A pair of members is compared in the methods that have both. The methods disagree on it if two put it in opposite orders, each by more than any stated margin, and it's otherwise too close to tell if one is within that margin. Signs are counted likewise. A percentage is null where the mean size is within the margin. Agreement between methods doesn't show that they're right.", "quantities": [{"quantity": "the principal hyperfine coupling of ²⁷Al, for the shell and along the axis where it's largest in HSE06, in MHz", "methods_and_checks": ["These are calculated by DFT in VASP, in HSE06, a dielectric-dependent PBE0, r²SCAN and PBEsol, all at HSE06's static structure, with no spin–orbit coupling. Even in the hybrids, a small isotropic part can be off by tens of per cent or more for that reason, as each record's tests on radicals show. Each cell has one k-point. For the same spin density a coupling goes as 1/S. Against measured couplings, HSE06's median error in size was 7% for nuclei other than transition-metal guests' own, which passed our check, and 39% for those, which missed it: d³ and d⁵ ions were too small, and the d⁷ and d⁸ ions of Co, Ni and Cu too large."], "members": [{"member": "H_i, S = 1/2", "note": "on site 1 of Al's 2 kinds (4 O at a mean 1.77 Å in the crystal)", "HSE06": -25.8, "DD-PBE0": -26.1, "r²SCAN": -25.9, "PBEsol": -23.8}, {"member": "Hf_Al, S = 1/2", "note": "on site 1 of Al's 2 kinds (4 O at a mean 1.77 Å in the crystal) and site 2 of Al's 2 kinds (6 O at a mean 1.93 Å in the crystal)", "HSE06": -25.7, "DD-PBE0": -26.0, "r²SCAN": -25.9, "PBEsol": -23.8}, {"member": "Mg_Al, S = 3/2", "note": "on site 1 of Al's 2 kinds (4 O at a mean 1.77 Å in the crystal) and site 2 of Al's 2 kinds (6 O at a mean 1.93 Å in the crystal); another state is close", "HSE06": -12.7, "DD-PBE0": -14.1, "r²SCAN": -10.3, "PBEsol": -8.44}, {"member": "N_O, S = 1/2", "note": "on site 1 of Al's 2 kinds (4 O at a mean 1.77 Å in the crystal) and site 3 of O's 3 kinds (3 Al at a mean 1.79 Å in the crystal); never the lowest charge", "HSE06": -18.6, "DD-PBE0": -20.2, "r²SCAN": -20.6, "PBEsol": -15.3}], "agreement": {"margin": 1.0, "all methods": {"on_each_member's_sign": {"agree": 4, "disagree": 0}, "on_each_pair's_order": {"agree": 5, "disagree": 0, "too_close_to_tell": 1}}, "DD-PBE0 against HSE06": {"on_each_member's_sign": {"agree": 4, "disagree": 0}, "on_each_pair's_order": {"agree": 5, "disagree": 0, "too_close_to_tell": 1}, "mean_difference": -0.9, "mean_absolute_difference_as_percent_of_the_mean_size": 4.3, "mean_absolute_difference_in_changes_between_members_as_percent_of_their_mean_size": 10.8}, "r²SCAN against HSE06": {"on_each_member's_sign": {"agree": 4, "disagree": 0}, "on_each_pair's_order": {"agree": 5, "disagree": 0, "too_close_to_tell": 1}, "mean_difference": 0.025, "mean_absolute_difference_as_percent_of_the_mean_size": 5.7, "mean_absolute_difference_in_changes_between_members_as_percent_of_their_mean_size": 28.7}, "PBEsol against HSE06": {"on_each_member's_sign": {"agree": 4, "disagree": 0}, "on_each_pair's_order": {"agree": 5, "disagree": 0, "too_close_to_tell": 1}, "mean_difference": 2.86, "mean_absolute_difference_as_percent_of_the_mean_size": 13.8, "mean_absolute_difference_in_changes_between_members_as_percent_of_their_mean_size": 18.1}}}, {"quantity": "the principal hyperfine coupling of ¹⁷O, for the shell and along the axis where it's largest in HSE06, in MHz", "methods_and_checks": ["These are calculated by DFT in VASP, in HSE06, a dielectric-dependent PBE0, r²SCAN and PBEsol, all at HSE06's static structure, with no spin–orbit coupling. Even in the hybrids, a small isotropic part can be off by tens of per cent or more for that reason, as each record's tests on radicals show. Each cell has one k-point. For the same spin density a coupling goes as 1/S. Against measured couplings, HSE06's median error in size was 7% for nuclei other than transition-metal guests' own, which passed our check, and 39% for those, which missed it: d³ and d⁵ ions were too small, and the d⁷ and d⁸ ions of Co, Ni and Cu too large."], "members": [{"member": "H_i, S = 1/2", "note": "on site 1 of Al's 2 kinds (4 O at a mean 1.77 Å in the crystal)", "HSE06": -315.0, "DD-PBE0": -325.0, "r²SCAN": -358.0, "PBEsol": -244.0}, {"member": "Hf_Al, S = 1/2", "note": "on site 1 of Al's 2 kinds (4 O at a mean 1.77 Å in the crystal) and site 2 of Al's 2 kinds (6 O at a mean 1.93 Å in the crystal)", "HSE06": -315.0, "DD-PBE0": -324.0, "r²SCAN": -360.0, "PBEsol": -243.0}, {"member": "Mg_Al, S = 3/2", "note": "on site 1 of Al's 2 kinds (4 O at a mean 1.77 Å in the crystal) and site 2 of Al's 2 kinds (6 O at a mean 1.93 Å in the crystal); another state is close", "HSE06": -105.0, "DD-PBE0": -108.0, "r²SCAN": -120.0, "PBEsol": -83.0}, {"member": "N_O, S = 1/2", "note": "on site 1 of Al's 2 kinds (4 O at a mean 1.77 Å in the crystal) and site 3 of O's 3 kinds (3 Al at a mean 1.79 Å in the crystal); never the lowest charge", "HSE06": -145.0, "DD-PBE0": -150.0, "r²SCAN": -157.0, "PBEsol": -125.0}], "agreement": {"margin": 1.0, "all methods": {"on_each_member's_sign": {"agree": 4, "disagree": 0}, "on_each_pair's_order": {"agree": 5, "disagree": 0, "too_close_to_tell": 1}}, "DD-PBE0 against HSE06": {"on_each_member's_sign": {"agree": 4, "disagree": 0}, "on_each_pair's_order": {"agree": 5, "disagree": 0, "too_close_to_tell": 1}, "mean_difference": -6.75, "mean_absolute_difference_as_percent_of_the_mean_size": 3.1, "mean_absolute_difference_in_changes_between_members_as_percent_of_their_mean_size": 3.1}, "r²SCAN against HSE06": {"on_each_member's_sign": {"agree": 4, "disagree": 0}, "on_each_pair's_order": {"agree": 5, "disagree": 0, "too_close_to_tell": 1}, "mean_difference": -28.8, "mean_absolute_difference_as_percent_of_the_mean_size": 13.1, "mean_absolute_difference_in_changes_between_members_as_percent_of_their_mean_size": 15.9}, "PBEsol against HSE06": {"on_each_member's_sign": {"agree": 4, "disagree": 0}, "on_each_pair's_order": {"agree": 5, "disagree": 0, "too_close_to_tell": 1}, "mean_difference": 46.2, "mean_absolute_difference_as_percent_of_the_mean_size": 21.0, "mean_absolute_difference_in_changes_between_members_as_percent_of_their_mean_size": 25.6}}}]}